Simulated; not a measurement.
{"property": "nucleation of a metal on a surface: a small cluster, flat against heaped", "metal": "Ta", "atoms": 5, "substrate": "bare TiN(100)", "series": ["Ta clusters on bare TiN(100), by the number of atoms", "Clusters of 5 atoms on bare TiN(100), by the metal", "Clusters of 5 Ta atoms, by the substrate"], "slab": "The slab was cut from the bulk crystal, with 4 atomic layers. The lowest 2 are held at the bulk's places. Its cell has 104 atoms. ", "method": "Plane-wave PAW DFT, with a dipole correction, a 3×3 k-mesh and 0.15 eV of Gaussian smearing, from which the energies are extrapolated to none. r²SCAN+rVV10 (cutoff 510 eV) chose the structures. RPBE (510 eV) and PBEsol (510 eV) relaxed those again wherever they give a value, with no wider search. All are on r²SCAN+rVV10's lattice. In the DFT code each final energy had a search for lower electronic states with collinear spins, which doesn't try every magnetic order. There is no spin–orbit, zero-point or thermal term, and no vibrations were calculated. The free atom is in each method's lowest state, which needn't be the real atom's.", "search": "The learned potentials PET-MAD-S v1.6.0 and PET-OMat-S v1.0.0 (with D3) and a third one relaxed 470 random, grown and altered starts, and any that split or came within 4.3 Å of its periodic image was dropped. r²SCAN+rVV10 at 450 eV on a 2×2 k-mesh shifted off Γ began to relax 20 of their low structures, and went on with 3, of which 2 had the full settings. A potential also chose some of the relaxations' steps, but every structure here ends on DFT's own forces (at most 0.06 eV/Å, or 0.08 in the other relaxed methods).", "definitions": "A cluster is heaped if an atom sits on top of others, or stands over 1.2 Å above one and clearly further from the slab, so an upright one counts. Any other is called flat, and can be tilted, puckered or even three-dimensional. Either may be a saddle. One under which a bond of the slab has parted counts apart, as reacted. Reactions, alloying and defects weren't searched for. But for their difference, the energies are of the lower of flat and heaped, and a positive binding is a gain.", "known_errors": "This method missed our own marks against measurements. In r²SCAN+rVV10, dimers' binding on metals had a median error of 47% (0.09 eV; always guessing the measured median gives 34%), too strong in 6 of 14, with the right sign in 10 of 11 changes over 0.1 eV. Lone atoms' binding, nearly all on metals, had a median error of 26% (0.53 eV; always guessing the measured median gives 15%), too strong in 21 of 26, with the right sign in 48 of 62 changes over 0.1 eV. Whether the flat cluster of six is the lower gave the observed wetting in 50 of 59 pairs, and wrongly said 'wets' in 9 and 'does not wet' in 0, while guessing that metals alone are wetted gets 50. No nitride, silica or passivated face was among these. A search of twice the effort from another seed, on 25 random pairs of this sort, ended over 0.1 eV lower for 8 of 129 structures and as much higher for 1 (by at most 1.2 eV, or 11% of that one's binding against free atoms). It found 6 forms that the first hadn't, and missed 3. With a denser mesh (and a metal one layer thicker) or a wider sheet, the binding per atom of 12 clusters of four against free atoms moved by at most 0.09 eV (2%). Heaped less flat moved by at most 0.11 eV (10% of its mean size), but for one case whose new search missed the lowest heap, by 2.0 eV.", "doubts": ["Some of these results are doubtful; see the notes after them."], "energies_eV": {"heaped less flat, for the whole cluster (positive if flat is lower)": {"r²SCAN+rVV10": -0.09, "RPBE": -0.44, "PBEsol": -0.07}, "binding per atom, against lone adatoms": {"r²SCAN+rVV10": 2.17, "RPBE": 2.17, "PBEsol": 2.29}, "binding of the last atom, against a lone adatom": {"r²SCAN+rVV10": 2.1, "RPBE": 2.29, "PBEsol": 2.04}, "energy per atom over the bulk metal": {"r²SCAN+rVV10": 1.95, "RPBE": 1.88, "PBEsol": 1.91}, "binding per atom, against free atoms": {"r²SCAN+rVV10": 6.35, "RPBE": 5.6, "PBEsol": 7.02}, "binding against two clusters, of 3 and 2 atoms": {"r²SCAN+rVV10": 3.61, "RPBE": 3.59, "PBEsol": 3.47}}, "agreement_on_the_sign": {"heaped less flat, for the whole cluster (positive if flat is lower)": "all 3 methods agree", "binding per atom, against lone adatoms": "all 3 methods agree"}, "structures_in_r²SCAN+rVV10": {"surface_cell_ang": [[10.77, 0.0], [0.0, 10.77]], "flat": {"shape": "planar", "raised_atoms": 0, "distances_between_neighbours_ang": [2.55, 2.6, 2.63, 2.67, 2.69, 3.07], "each_atom's_nearest_in_the_slab_ang": ["N 2.09", "N 2.11", "N 2.01", "N 1.97", "N 2.01"], "heights_over_the_clean_slab's_highest_atom_but_H_ang": [2.07, 2.07, 1.93, 1.92, 1.89], "largest_move_of_a_slab_atom_but_H_ang": 0.16, "bader_charge_e": 0.89, "atoms'_Hirshfeld_moments_muB": [0.3, 0.5, 0.4, 0.7, 0.4], "moment_of_the_cell_muB": 2.7, "work_function_eV": 3.57, "binding_within_the_cluster_lifted_off_and_frozen_eV": 15.3, "binding_of_that_frozen_cluster_to_the_slab_eV": 16.37, "distance_to_its_periodic_image_ang": 4.4, "atoms_from_its_middle_ang": ["Ta 0.61 1.31 0.09", "Ta 1.20 -1.71 0.09", "Ta 2.94 0.16 -0.04", "Ta -3.52 0.81 -0.05", "Ta -1.23 -0.57 -0.08"], "nearest_slab_atoms_ang": ["N -3.64 0.99 -2.01", "N -1.19 -0.67 -2.09", "N 3.01 0.18 -2.05", "N 0.50 1.85 -1.93", "N 1.30 -2.32 -1.93", "Ti 0.91 -0.24 -2.10", "Ti -3.32 -1.19 -2.05", "Ti -1.59 1.52 -2.01", "Ti 5.07 0.61 -2.02", "Ti 2.61 2.34 -2.03", "Ti 3.46 -1.98 -2.03", "Ti -0.80 -2.84 -2.04", "Ti -4.07 3.14 -2.07"]}, "heaped": {"shape": "three-dimensional", "raised_atoms": 1, "distances_between_neighbours_ang": [2.59, 2.59, 2.59, 2.59, 2.61, 2.61, 2.93, 2.93, 3.22], "each_atom's_nearest_in_the_slab_ang": ["N 2.03", "N 2.10", "N 2.03", "N 2.10", "Ti 4.20"], "heights_over_the_clean_slab's_highest_atom_but_H_ang": [1.99, 2.05, 1.99, 2.05, 4.1], "largest_move_of_a_slab_atom_but_H_ang": 0.16, "bader_charge_e": 0.86, "atoms'_Hirshfeld_moments_muB": [0.2, 0.0, 0.2, 0.0, 1.1], "moment_of_the_cell_muB": 2.5, "work_function_eV": 3.21, "binding_within_the_cluster_lifted_off_and_frozen_eV": 20.75, "binding_of_that_frozen_cluster_to_the_slab_eV": 11.02, "distance_to_its_periodic_image_ang": 6.8, "atoms_from_its_middle_ang": ["Ta 0.39 -1.99 -0.45", "Ta -1.58 -0.31 -0.39", "Ta -0.39 1.99 -0.45", "Ta 1.58 0.31 -0.39", "Ta 0.00 0.00 1.67"], "nearest_slab_atoms_ang": ["N -0.42 2.12 -2.47", "N 0.42 -2.12 -2.47", "N 2.09 0.42 -2.42", "N -2.09 -0.42 -2.42", "Ti 0.00 0.00 -2.53", "Ti -1.74 -2.59 -2.51", "Ti 1.74 2.59 -2.51", "Ti -2.60 1.73 -2.50", "Ti 2.60 -1.73 -2.50", "Ti 0.86 -4.22 -2.54", "Ti -0.86 4.22 -2.54"]}}, "lone_adatom": {"binding_against_the_free_atom_eV": {"r²SCAN+rVV10": 4.18, "RPBE": 3.42, "PBEsol": 4.73}, "in_r²SCAN+rVV10": {"each_atom's_nearest_in_the_slab_ang": ["N 1.90"], "heights_over_the_clean_slab's_highest_atom_but_H_ang": [1.8], "largest_move_of_a_slab_atom_but_H_ang": 0.11, "bader_charge_e": 0.1, "atoms'_Hirshfeld_moments_muB": [0.0], "moment_of_the_cell_muB": 0.0, "work_function_eV": 2.72}}, "free_atom's_unpaired_electrons": {"r²SCAN+rVV10": 3.0, "RPBE": 3.0, "PBEsol": 3.0}, "bulk_metal_cohesive_energy_eV": {"r²SCAN+rVV10": 8.3, "RPBE": 7.48, "PBEsol": 8.93}, "clean_slab_in_r²SCAN+rVV10": {"work_function_eV": 2.77}, "other_runs": "Those of the lone adatom, the clean slab and the other references are in this pair's record of two atoms, and each smaller cluster's in its own.", "notes_on_the_results": {"doubts": ["The program questioned the state or energy of the flat cluster of 4 in r²SCAN+rVV10 (unconfirmed_state), the flat cluster in r²SCAN+rVV10 (unconfirmed_state) and the flat cluster in RPBE (unconfirmed_state)."]}, "run_times": ["relaxations with a learned potential, and not DFT, 5 runs (109 atoms): 1 to 21 s each on one shared H100.", "search for a cluster's structures on the learned potential PET-MAD-S v1.6.0 (109 atoms): 321 s on 8 vCPUs (AMD EPYC).", "search for a cluster's structures on the learned potential PET-OMat-S v1.0.0 (109 atoms): 232 s on 8 vCPUs (AMD EPYC).", "r²SCAN+rVV10 points of a first look at a cluster, in the DFT code, 9 runs (109 atoms): 100 to 187 s each on 8 vCPUs (AMD EPYC, Intel Xeon).", "r²SCAN+rVV10 points of a first look at a cluster (first steps chosen on PET-MAD-S v1.6.0, corrected to them), in the DFT code, 7 runs (109 atoms): 91 to 203 s each on 8 vCPUs (AMD EPYC, Intel Xeon).", "r²SCAN+rVV10 points of a first look at a cluster (first steps chosen on PET-OMat-S v1.0.0, corrected to them), in the DFT code, 4 runs (109 atoms): 108 to 139 s each on 8 vCPUs (AMD EPYC).", "r²SCAN+rVV10 points that relax a cluster (first steps chosen on PET-MAD-S v1.6.0, corrected to them), in the DFT code (109 atoms): 224 s on 8 vCPUs (AMD EPYC).", "r²SCAN+rVV10 points that relax a cluster, with the search for lower states (first steps chosen on PET-MAD-S v1.6.0, corrected to them), in the DFT code, 2 runs (109 atoms): 1,350 to 1,899 s each on 32 vCPUs (AMD EPYC).", "RPBE points that relax a cluster, with the search for lower states (first steps chosen on PET-MAD-S v1.6.0, corrected to them), in the DFT code, 2 runs (109 atoms): 391 to 887 s each on 32 vCPUs (AMD EPYC).", "PBEsol points that relax a cluster, with the search for lower states (first steps chosen on PET-MAD-S v1.6.0, corrected to them), in the DFT code, 2 runs (109 atoms): 380 to 1,542 s each on 32 vCPUs (AMD EPYC).", "r²SCAN+rVV10 single points of a cluster lifted off its slab, with the search for lower states, in the DFT code, 2 runs (5 atoms): 441 to 624 s each on 8 vCPUs (AMD EPYC, Intel Xeon)."]}